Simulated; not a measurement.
{"property": "cleavage with guests", "host": "GaN", "host_structure": "wurtzite", "plane": "(1 0 -1 0)", "guest": "C on Ga sites", "coverage": "1.51 per nm², which is 1 in 4 of the plane's own cells", "series": ["The cleavage of wurtzite GaN on (1 0 -1 0), with guests on Ga sites, 1 in 4 cells", "The cleavage of wurtzite GaN on (1 0 -1 0), with C on Ga sites"], "definition": "The guests lie in an ordered sheet at the cut. The work of separation is the energy to part the crystal at a cut, per unit area, and so is the sum of the two new faces' energies. The rigid one moves the two sides apart with no atom relaxed, and the traction is its slope with the opening. The relaxed work's change for each guest is the guest's energy on the new face less that in the crystal, which is the segregation energy in Rice and Wang's theory of embrittlement. A negative one weakens the crystal. The number of guests is fixed, as in a fast fracture, and every cell is neutral. The relaxed work takes them from their lowest form in the crystal to their lowest on a face, and the rigid one parts the crystal as it has relaxed around them. The rigid values are those of one cut. The cut one layer further along, or one that leaves the guests on the other half, can be weaker. Other defects of the same atoms in the crystal, such as an interstitial guest beside a vacancy, weren't searched, and may be lower. The z axis is the plane's normal, so a slab's upper face is (1 0 -1 0).", "method": "r²SCAN in VASP 6.6.1 (a patched build), on 64 sites that are 11.0 Å thick, in a cell of 8.22 × 8.22 Å at 78°, with about 12.5 Å of vacuum once they're apart. The learned potential PET-MAD ranked the plane's cuts, of which r²SCAN's lowest was taken, and searched the clean faces for a reconstruction in this cell. It then relaxed the guest from the faces' outermost Ga sites, and from each sort of Ga site in the crystal, in 58 relaxations. r²SCAN relaxed the lowest forms, and every value and structure here is DFT's. In the crystal the plane's lattice and the cell's lean were held, and its height relaxed on the coarser mesh, so the traction at no opening isn't quite zero. Moments were tried with the guest in the crystal and on a face. Proposed forms in which a layer peels off were left out, since in a metastable crystal they begin another phase. So were clean faces on which the search's heat or hard shakes had put an atom on another element's site, or sunk one metal below another, which takes diffusion. The slab's middle, with 16 of its atoms, was held as in the crystal. The rest was relaxed on 8 k-points, and the energy is on 15 k-points, with Gaussian smearing of 0.1 eV and, where its faces differ, a dipole correction. A relaxation had that only if the slab has a gap and its two vacuum levels differ by over 1 eV. The closed cell has the same points in the plane, and its cut was opened by lengthening its third vector, with fewer points along that as it opens. All values are from plane waves to 600 eV and the PAW datasets Ga_h, N_GW_new and C_GW_new. Stresses were corrected for the basis's Pulay stress. Moments, parallel on each face, were tried on the atoms that lose bonds, in the rigid cut and in any low slab with a gap under 0.6 eV. A magnetic state is given if it's over 4 meV lower, so where moments are just setting in, a traction can be too high by a few per cent of the peak. PBEsol and r²SCAN+rVV10 repeated the key energies, and the traction at r²SCAN's peak, as single points on its structures, strained to their own lattices, but for r²SCAN+rVV10, which is on r²SCAN's. HSE06 repeated the relaxed work on the unstrained structures and 4 k-points, with r²SCAN's change to the finer mesh added. The other functionals had the starting moments of r²SCAN's magnetic states, and tried no others. Bader's charges are from critic2. Neighbours are listed out to 2.38 Å, or to 1.22 times the nearest one's distance if that is more, and gaps are those on the k-mesh. There is no spin–orbit coupling, zero-point motion or temperature.", "known_errors": "Values of this sort haven't been checked against measurements. In a few tests, a finer k-mesh, a thicker slab or single points in a second code, our DFT code, moved a guest's change in the relaxed work by about 0.01 eV, or under 1% of its cell's work. A harder search of 9 random cases moved none by over 0.01 eV. Those forms are included, but a face, or a guest on a site, may have a lower one too. The changes in the rigid work and the traction depend far more on the guest's form, and on how it lies to the cut: with N in AlN, two equally low forms give the first as 0.0 and −1.0 eV. ", "change_in_the_relaxed_work_eV_per_guest": {"r2SCAN": -4.14, "PBEsol": -3.5, "r2SCAN+rVV10": -4.08, "HSE06": -4.29}, "agreement_on_that_change": "The methods agree on the sign. They span 0.79 eV, or 20% of their mean size.", "change_in_the_relaxed_work_percent": {"r2SCAN": -27.0, "PBEsol": -23.9, "r2SCAN+rVV10": -23.9, "HSE06": -29.0}, "change_in_the_rigid_work_eV_per_guest": {"r2SCAN": -2.02, "PBEsol": -1.5, "r2SCAN+rVV10": -1.97}, "change_in_the_peak_traction_percent": {"r2SCAN": -4.9, "PBEsol": -3.3, "r2SCAN+rVV10": -4.3}, "agreement_on_the_traction's_change": "The methods agree on the sign. They span 1.6 percentage points, or 38% of their mean size.", "relaxed_work_of_separation_J_per_m2": {"with_guests": {"r2SCAN": 2.71, "PBEsol": 2.7, "r2SCAN+rVV10": 3.14, "HSE06": 2.54}, "clean": {"r2SCAN": 3.71, "PBEsol": 3.55, "r2SCAN+rVV10": 4.13, "HSE06": 3.58}}, "peak_traction_GPa": {"with_guests": {"r2SCAN": 35.6, "PBEsol": 34.9, "r2SCAN+rVV10": 36.9}, "clean": {"r2SCAN": 37.4, "PBEsol": 36.0, "r2SCAN+rVV10": 38.6}}, "cut": {"bonds_broken_in_the_cell": "8 Ga–N of 1.95 Å", "outermost_atoms": "4 Ga + 4 N on both faces", "gap_between_its_atomic_planes_ang": 1.84}, "perfect_crystal_r2SCAN": {"space_group": "P6_3mc (186)", "conventional_cell_to_which_the_indices_refer": {"a_ang": 3.187, "c_ang": 5.192, "gamma": 120.0}, "gap_eV": 2.31, "atoms": [{"element": "Ga", "neighbours_ang": "4 N at 1.950", "bader_charge_e": 1.63}, {"element": "N", "neighbours_ang": "4 Ga at 1.950", "bader_charge_e": -1.63}]}, "guest_in_the_crystal_r2SCAN": {"distance_from_the_cut's_middle_ang": 0.91, "neighbours_ang": "3 N at 1.561, 1 N at 1.589", "bader_charge_e": 0.97, "expansion_along_the_normal_ang": -0.09, "gap_eV": 0.0, "starts_on_the_coarser_mesh": [{"start": "one of the search's", "ended": "as the one given"}, {"start": "a shake of the best", "energy_eV": 0.0}], "structure": {"cell_ang": [[6.375, -5.192, 0.0], [6.375, 5.192, 0.0], [0.0, 0.0, 10.956]], "atoms_ang": ["Ga 0.000 0.077 0.895", "N 0.000 -1.890 0.905", "Ga 1.581 -2.598 1.820", "N 1.570 -4.574 1.798", "Ga 1.597 -0.010 3.653", "N 1.603 -1.966 3.662", "Ga 3.210 -2.606 4.567", "N 3.182 -4.563 4.565", "Ga 3.195 -0.008 6.406", "N 3.229 -1.968 6.442", "Ga 4.844 -2.615 7.348", "N 4.787 -4.553 7.298", "Ga 4.836 -0.038 9.162", "N 5.094 -2.074 9.312", "N 6.375 -4.178 10.041", "Ga 3.192 -0.011 0.913", "N 3.183 -1.961 0.914", "Ga 4.791 -2.613 1.749", "N 4.773 -4.551 1.815", "Ga 4.788 -0.007 3.641", "N 4.804 -1.965 3.594", "Ga 6.375 -2.607 4.542", "N 6.375 -4.561 4.557", "Ga 6.375 -0.001 6.390", "N 6.375 -1.954 6.378", "Ga 7.906 -2.615 7.348", "N 7.962 -4.553 7.298", "Ga 7.913 -0.038 9.162", "N 7.655 -2.074 9.312", "Ga 9.515 -2.611 10.058", "N 9.591 -4.567 10.031", "Ga 6.375 -0.038 0.848", "N 6.375 -2.074 0.558", "Ga 7.958 -2.613 1.749", "N 7.976 -4.551 1.815", "Ga 7.961 -0.007 3.641", "N 7.945 -1.965 3.594", "Ga 9.540 -2.606 4.567", "N 9.567 -4.563 4.565", "Ga 9.554 -0.008 6.406", "N 9.521 -1.968 6.442", "Ga 11.146 -2.601 7.328", "N 11.161 -4.576 7.334", "Ga 11.163 0.078 9.141", "N 11.122 -1.894 9.154", "Ga 12.750 -2.548 10.041", "N 12.750 -4.487 10.036", "Ga 9.558 -0.011 0.913", "N 9.567 -1.961 0.914", "Ga 11.169 -2.598 1.820", "N 11.180 -4.574 1.798", "Ga 11.153 -0.010 3.653", "N 11.147 -1.966 3.662", "Ga 12.750 -2.604 4.572", "N 12.750 -4.556 4.561", "Ga 12.750 -0.019 6.387", "N 12.750 -1.973 6.412", "Ga 14.353 -2.601 7.328", "N 14.338 -4.576 7.334", "Ga 14.336 0.078 9.141", "N 14.377 -1.894 9.154", "Ga 15.984 -2.611 10.058", "N 15.909 -4.567 10.031", "C 6.375 -2.589 10.047"]}}, "guest_on_a_face_r2SCAN": {"face": "upper", "height_over_the_host's_outermost_atom_ang": -0.84, "neighbours_ang": "1 N at 1.324, 1 N at 1.416, 1 N at 1.478", "bader_charge_e": 1.39, "moment_muB": 0.01, "slab_gap_eV": 0.53, "ionisation_energy_of_the_highest_filled_level_which_may_be_a_surface_state_eV": {"upper_face": 4.78, "lower_face": 4.53}, "moment_muB_per_cell": 1.0, "starts_on_the_coarser_mesh": [{"start": "one of the search's", "energy_eV": 0.29, "face": "upper", "height_over_the_host's_outermost_atom_ang": -0.66, "neighbours_ang": "1 N at 1.324, 2 N at 1.446"}, {"start": "a trial of moments", "energy_eV": 0.21, "face": "upper", "height_over_the_host's_outermost_atom_ang": -0.66, "neighbours_ang": "1 N at 1.324, 2 N at 1.447", "moment_muB": 0.03}, {"start": "a shake of the best", "ended": "as the one given"}], "structure": {"cell_ang": [[6.375, -5.192, 0.0], [6.375, 5.192, 0.0], [0.0, 0.0, 21.7]], "atoms_ang": ["Ga -0.002 -0.171 6.523", "N -0.001 -1.968 6.286", "Ga 1.593 -2.589 7.079", "N 1.592 -4.540 7.153", "Ga 1.593 -0.026 9.056", "N 1.595 -1.971 9.024", "Ga 3.187 -2.597 9.930", "N 3.187 -4.552 9.930", "Ga 3.187 -0.001 11.771", "N 3.187 -1.956 11.771", "Ga 4.802 -2.620 12.607", "N 4.779 -4.551 12.639", "Ga 4.843 0.031 14.642", "N 5.069 -2.030 14.583", "N 6.357 -4.033 15.032", "Ga 3.185 -0.172 6.522", "N 3.186 -1.968 6.281", "Ga 4.779 -2.589 7.078", "N 4.779 -4.540 7.153", "Ga 4.781 -0.027 9.056", "N 4.779 -1.972 9.021", "Ga 6.375 -2.597 9.930", "N 6.375 -4.552 9.930", "Ga 6.375 -0.001 11.771", "N 6.375 -1.956 11.771", "Ga 7.960 -2.612 12.656", "N 7.970 -4.548 12.641", "Ga 7.896 -0.038 14.657", "N 7.560 -2.037 14.544", "Ga 9.572 -2.679 15.646", "N 9.606 -4.539 15.388", "Ga 6.373 -0.171 6.523", "N 6.373 -1.967 6.283", "Ga 7.967 -2.589 7.078", "N 7.967 -4.540 7.153", "Ga 7.968 -0.027 9.056", "N 7.969 -1.972 9.021", "Ga 9.562 -2.597 9.930", "N 9.562 -4.552 9.930", "Ga 9.562 -0.001 11.771", "N 9.562 -1.956 11.771", "Ga 11.143 -2.611 12.708", "N 11.159 -4.574 12.696", "Ga 11.134 0.085 14.549", "N 11.180 -1.857 14.574", "Ga 12.785 -2.686 15.171", "N 12.760 -4.467 15.452", "Ga 9.560 -0.172 6.523", "N 9.561 -1.968 6.282", "Ga 11.154 -2.589 7.080", "N 11.154 -4.540 7.153", "Ga 11.156 -0.026 9.056", "N 11.155 -1.971 9.024", "Ga 12.749 -2.597 9.930", "N 12.749 -4.552 9.930", "Ga 12.749 -0.001 11.771", "N 12.749 -1.956 11.771", "Ga 14.341 -2.616 12.666", "N 14.342 -4.577 12.701", "Ga 14.401 0.167 14.557", "N 14.404 -1.831 14.572", "Ga 16.020 -2.725 15.177", "N 15.914 -4.534 15.351", "C 6.353 -2.729 14.806"]}}, "clean_slab_r2SCAN": {"slab_gap_eV": 1.92, "ionisation_energy_of_the_highest_filled_level_which_may_be_a_surface_state_eV": 5.81, "largest_move_from_the_crystal's_sites_ang": 0.32}, "rigid_opening_with_guests_r2SCAN": {"columns": ["opening_ang", "energy_J_per_m2", "traction_GPa", "gap_eV", "largest_moment_muB"], "rows": ["0 | 0.0 | 0.22 | 0.0 | –", "0.25 | 0.496 | 32.3 | 0.0 | –", "0.38 | 0.943 | 35.6 | 0.0 | –", "0.45 | 1.19 | 34.4 | 0.0 | 0.13", "0.65 | 1.826 | 29.9 | 0.0 | 0.33", "0.9 | 2.502 | 24.2 | 0.0 | 0.41", "1.4 | 3.419 | 13.0 | 0.17 | 0.43", "2.2 | 4.025 | 3.93 | 0.0 | 0.39", "apart | 4.289 | – | 0.0 | 0.37"]}, "rigid_opening_clean_r2SCAN": {"columns": ["opening_ang", "energy_J_per_m2", "traction_GPa", "gap_eV"], "rows": ["0 | 0.0 | 0.19 | 2.31", "0.25 | 0.491 | 32.5 | 2.12", "0.45 | 1.204 | 37.4 | 1.92", "0.65 | 1.931 | 35.0 | 1.71", "0.9 | 2.73 | 28.5 | 1.45", "1.4 | 3.792 | 15.0 | 1.02", "2.2 | 4.479 | 4.8 | 0.72", "apart | 4.778 | – | 0.74"]}, "run_times": ["r²SCAN relaxation of the crystal, in VASP (4 atoms): 266 s on 16 vCPUs (AMD EPYC).", "a search of cuts and their faces on the learned potential PET-MAD (16 atoms): 116 s on 16 vCPUs (AMD EPYC).", "r²SCAN relaxation of a slab, in VASP (16 atoms): 957 s on 16 vCPUs (AMD EPYC).", "r²SCAN relaxation of a slab, from a shake, in VASP (16 atoms): 682 s on 16 vCPUs (AMD EPYC).", "a search of faces in a wider cell on the learned potential PET-MAD (64 atoms): 796 s on 16 vCPUs (AMD EPYC).", "r²SCAN relaxation of a slab, in VASP, 5 runs (64 atoms): 1,325 to 8,057 s each on 32 vCPUs (AMD EPYC).", "r²SCAN relaxation of a slab, from a shake, in VASP, 2 runs (64 atoms): 5,684 to 7,036 s each on 32 vCPUs (AMD EPYC).", "a search of a guest's sites on the learned potential PET-MAD (64 atoms): 332 s on 16 vCPUs (AMD EPYC).", "r²SCAN single point of the closed cell, in VASP, 5 runs (64 atoms): 371 to 1,669 s each on 32 vCPUs (AMD EPYC, Intel Xeon).", "r²SCAN single point of a slab, in VASP, 6 runs (64 atoms): 1,349 to 5,385 s each on 32 vCPUs (AMD EPYC, Intel Xeon).", "r²SCAN single point of a partly opened cut, in VASP, 13 runs (64 atoms): 931 to 6,493 s each on 32 vCPUs (AMD EPYC, Intel Xeon).", "PBEsol relaxation of the crystal, in VASP (4 atoms): 34 s on 16 vCPUs (AMD EPYC).", "PBEsol single point of the closed cell, in VASP, 2 runs (64 atoms): 648 to 658 s each on 32 vCPUs (AMD EPYC).", "PBEsol single point of a slab, in VASP, 5 runs (64 atoms): 1,044 to 2,230 s each on 32 vCPUs (AMD EPYC, Intel Xeon).", "PBEsol single point of a partly opened cut, in VASP, 2 runs (64 atoms): 614 to 643 s each on 32 vCPUs (AMD EPYC).", "r²SCAN+rVV10 single point of the closed cell, in VASP, 2 runs (64 atoms): 1,183 to 2,783 s each on 32 vCPUs (AMD EPYC, Intel Xeon).", "r²SCAN+rVV10 single point of a slab, in VASP, 4 runs (64 atoms): 1,398 to 4,563 s each on 32 vCPUs (AMD EPYC, Intel Xeon).", "r²SCAN+rVV10 single point of a partly opened cut, in VASP, 2 runs (64 atoms): 1,674 to 3,111 s each on 32 vCPUs (Intel Xeon).", "HSE06 single point of the closed cell, in VASP, 2 runs (64 atoms): 3,722 to 4,006 s each on 32 vCPUs (AMD EPYC).", "HSE06 single point of a slab, in VASP, 2 runs (64 atoms): 10,898 to 15,200 s each on 32 vCPUs (AMD EPYC, Intel Xeon).", "r²SCAN trial of moments, in VASP, 2 runs (64 atoms): 1,640 to 6,827 s each on 32 vCPUs (AMD EPYC).", "r²SCAN relaxation of the crystal with its guest, in VASP (64 atoms): 4,436 s on 32 vCPUs (AMD EPYC).", "r²SCAN relaxation of the crystal with its guest, from a shake, in VASP (64 atoms): 5,158 s on 32 vCPUs (AMD EPYC)."]}